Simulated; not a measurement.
{"series": "Wet etching by OH⁻, with 4 further water molecules: Si–OSiH₃, with OH or F on the centre", "what_changes": "the number of F groups on the centre", "about": "These values are gathered from the members' own records, and the series may have further members that aren't given here. A pair of members is compared in the methods that have both. The methods disagree on it if two put it in opposite orders, each by more than any stated margin, and it's otherwise too close to tell if one is within that margin. Signs are counted likewise. A percentage is null where the mean size is within the margin. Agreement between methods doesn't show that they're right.", "quantities": [{"quantity": "the free-energy barrier at 25 °C, in kJ/mol, as the largest rise from the separate reactants, their complex or an intermediate", "methods_and_checks": ["Each cluster is a free molecule, whose name gives the bond that breaks after a dash, or as atoms 1 and 2 of its SMILES, and one step's rate isn't a film's etch rate. The functionals' values are def2-TZVPD single points by PySCF 2.15.1, in SMD water unless another continuum is named, on B3LYP-D4's structures, which a learned potential proposed, and with B3LYP-D4's vibrations. Any CCSD(T) is Psi4 1.11's DLPNO, with MP2's correction to the basis limit and ωB97M-V's solvation. The separate reactants are the cluster alone, and the etchant with its waters, each at 1 mol/L but for water, which is pure. Every method's barrier is along the path whose top is the lowest found by ωB97M-V, though it may start from a minimum beside that path, and every method's highest free energy is on that same path, which needn't be the lowest by the other methods. These calculations missed their check against measurements. ωB97M-V's barriers are 13 kJ/mol (17%) off on average for molecules in water, and order 49 of 53 clearly different pairs rightly, but its differences are about as far off as the measured ones are large. Against films' etch rates it's 27 kJ/mol (30%) off for Si, Ge and their compounds, and 44 (54%) too low for metals' oxides. It orders only 24 of 35 clear pairs of films rightly, and wrongly makes nitride faster than silica in dilute HF, and Ge slower than Si in H₂O₂.", "Water's own path also runs in such a bath, so a barrier above water's doesn't mean that this etchant slows the step."], "members": [{"member": "Si(OH)₃–OSiH₃", "note": "Associative.", "ωB97M-V": 61.2, "PBE0-D3(BJ)": 69.9, "r²SCAN-D4": 63.6, "LC-ωPBE-D3(BJ)": 67.3, "ωB97M-V in C-PCM": 58.2}, {"member": "Si(OH)₂F–OSiH₃", "note": "Associative.", "ωB97M-V": 60.3, "PBE0-D3(BJ)": 63.0, "r²SCAN-D4": 58.5, "LC-ωPBE-D3(BJ)": 61.5, "CCSD(T)": 65.8, "ωB97M-V in C-PCM": 50.5}, {"member": "Si(OH)F₂–OSiH₃", "note": "Associative.", "ωB97M-V": 64.5, "PBE0-D3(BJ)": 56.5, "r²SCAN-D4": 53.1, "LC-ωPBE-D3(BJ)": 67.3, "CCSD(T)": 65.4, "ωB97M-V in C-PCM": 57.3}, {"member": "SiF₃–OSiH₃", "note": "Associative.", "ωB97M-V": 65.8, "PBE0-D3(BJ)": 64.0, "r²SCAN-D4": 55.8, "LC-ωPBE-D3(BJ)": 62.3, "CCSD(T)": 77.1, "ωB97M-V in C-PCM": 66.4}], "agreement": {"margin": 4.0, "all methods": {"on_each_member's_sign": {"agree": 4, "disagree": 0}, "on_each_pair's_order": {"agree": 0, "disagree": 3, "too_close_to_tell": 3}}, "PBE0-D3(BJ) against ωB97M-V": {"on_each_member's_sign": {"agree": 4, "disagree": 0}, "on_each_pair's_order": {"agree": 0, "disagree": 2, "too_close_to_tell": 4}, "mean_difference": 0.4, "mean_absolute_difference_as_percent_of_the_mean_size": 8.4, "mean_absolute_difference_in_changes_between_members_as_percent_of_their_mean_size": null}, "r²SCAN-D4 against ωB97M-V": {"on_each_member's_sign": {"agree": 4, "disagree": 0}, "on_each_pair's_order": {"agree": 0, "disagree": 2, "too_close_to_tell": 4}, "mean_difference": -5.2, "mean_absolute_difference_as_percent_of_the_mean_size": 10.2, "mean_absolute_difference_in_changes_between_members_as_percent_of_their_mean_size": null}, "LC-ωPBE-D3(BJ) against ωB97M-V": {"on_each_member's_sign": {"agree": 4, "disagree": 0}, "on_each_pair's_order": {"agree": 1, "disagree": 1, "too_close_to_tell": 4}, "mean_difference": 1.65, "mean_absolute_difference_as_percent_of_the_mean_size": 5.4, "mean_absolute_difference_in_changes_between_members_as_percent_of_their_mean_size": null}, "ωB97M-V in C-PCM against ωB97M-V": {"on_each_member's_sign": {"agree": 4, "disagree": 0}, "on_each_pair's_order": {"agree": 3, "disagree": 0, "too_close_to_tell": 3}, "mean_difference": -4.85, "mean_absolute_difference_as_percent_of_the_mean_size": 8.2, "mean_absolute_difference_in_changes_between_members_as_percent_of_their_mean_size": null}, "CCSD(T) against ωB97M-V": {"on_each_member's_sign": {"agree": 3, "disagree": 0}, "on_each_pair's_order": {"agree": 1, "disagree": 0, "too_close_to_tell": 2}, "mean_difference": 5.9, "mean_absolute_difference_as_percent_of_the_mean_size": 9.3, "mean_absolute_difference_in_changes_between_members_as_percent_of_their_mean_size": null}}}, {"quantity": "the path's highest free energy above the separate reactants at 25 °C, in kJ/mol", "methods_and_checks": ["Each cluster is a free molecule, whose name gives the bond that breaks after a dash, or as atoms 1 and 2 of its SMILES, and one step's rate isn't a film's etch rate. The functionals' values are def2-TZVPD single points by PySCF 2.15.1, in SMD water unless another continuum is named, on B3LYP-D4's structures, which a learned potential proposed, and with B3LYP-D4's vibrations. Any CCSD(T) is Psi4 1.11's DLPNO, with MP2's correction to the basis limit and ωB97M-V's solvation. The separate reactants are the cluster alone, and the etchant with its waters, each at 1 mol/L but for water, which is pure. Every method's barrier is along the path whose top is the lowest found by ωB97M-V, though it may start from a minimum beside that path, and every method's highest free energy is on that same path, which needn't be the lowest by the other methods. These calculations missed their check against measurements. ωB97M-V's barriers are 13 kJ/mol (17%) off on average for molecules in water, and order 49 of 53 clearly different pairs rightly, but its differences are about as far off as the measured ones are large. Against films' etch rates it's 27 kJ/mol (30%) off for Si, Ge and their compounds, and 44 (54%) too low for metals' oxides. It orders only 24 of 35 clear pairs of films rightly, and wrongly makes nitride faster than silica in dilute HF, and Ge slower than Si in H₂O₂.", "Water's own path also runs in such a bath, so a barrier above water's doesn't mean that this etchant slows the step."], "members": [{"member": "Si(OH)₃–OSiH₃", "ωB97M-V": 45.5, "PBE0-D3(BJ)": 48.6, "r²SCAN-D4": 42.9, "LC-ωPBE-D3(BJ)": 53.6, "ωB97M-V in C-PCM": 38.3}, {"member": "Si(OH)₂F–OSiH₃", "ωB97M-V": 32.7, "PBE0-D3(BJ)": 30.2, "r²SCAN-D4": 26.2, "LC-ωPBE-D3(BJ)": 36.6, "CCSD(T)": 41.7, "ωB97M-V in C-PCM": 18.8}, {"member": "Si(OH)F₂–OSiH₃", "ωB97M-V": 19.3, "PBE0-D3(BJ)": 16.6, "r²SCAN-D4": 9.2, "LC-ωPBE-D3(BJ)": 22.0, "CCSD(T)": 32.2, "ωB97M-V in C-PCM": 11.6}, {"member": "SiF₃–OSiH₃", "ωB97M-V": 36.6, "PBE0-D3(BJ)": 40.6, "r²SCAN-D4": 33.6, "LC-ωPBE-D3(BJ)": 41.7, "CCSD(T)": 44.3, "ωB97M-V in C-PCM": 37.0}], "agreement": {"margin": 4.0, "all methods": {"on_each_member's_sign": {"agree": 4, "disagree": 0}, "on_each_pair's_order": {"agree": 4, "disagree": 0, "too_close_to_tell": 2}}, "PBE0-D3(BJ) against ωB97M-V": {"on_each_member's_sign": {"agree": 4, "disagree": 0}, "on_each_pair's_order": {"agree": 5, "disagree": 0, "too_close_to_tell": 1}, "mean_difference": 0.475, "mean_absolute_difference_as_percent_of_the_mean_size": 9.2, "mean_absolute_difference_in_changes_between_members_as_percent_of_their_mean_size": 31.2}, "r²SCAN-D4 against ωB97M-V": {"on_each_member's_sign": {"agree": 4, "disagree": 0}, "on_each_pair's_order": {"agree": 5, "disagree": 0, "too_close_to_tell": 1}, "mean_difference": -5.55, "mean_absolute_difference_as_percent_of_the_mean_size": 16.6, "mean_absolute_difference_in_changes_between_members_as_percent_of_their_mean_size": 31.5}, "LC-ωPBE-D3(BJ) against ωB97M-V": {"on_each_member's_sign": {"agree": 4, "disagree": 0}, "on_each_pair's_order": {"agree": 5, "disagree": 0, "too_close_to_tell": 1}, "mean_difference": 4.95, "mean_absolute_difference_as_percent_of_the_mean_size": 14.8, "mean_absolute_difference_in_changes_between_members_as_percent_of_their_mean_size": 21.1}, "ωB97M-V in C-PCM against ωB97M-V": {"on_each_member's_sign": {"agree": 4, "disagree": 0}, "on_each_pair's_order": {"agree": 4, "disagree": 0, "too_close_to_tell": 2}, "mean_difference": -7.1, "mean_absolute_difference_as_percent_of_the_mean_size": 21.8, "mean_absolute_difference_in_changes_between_members_as_percent_of_their_mean_size": 52.6}, "CCSD(T) against ωB97M-V": {"on_each_member's_sign": {"agree": 3, "disagree": 0}, "on_each_pair's_order": {"agree": 2, "disagree": 0, "too_close_to_tell": 1}, "mean_difference": 9.87, "mean_absolute_difference_as_percent_of_the_mean_size": 33.4, "mean_absolute_difference_in_changes_between_members_as_percent_of_their_mean_size": 30.1}}}]}